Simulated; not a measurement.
{"series": "Wet etching by H₃O⁺ (hydrolysis), with 3 further water molecules: Si–OSiH₃, with OH or F on the centre", "what_changes": "the number of F groups on the centre", "about": "These values are gathered from the members' own records, and the series may have further members that aren't given here. A pair of members is compared in the methods that have both. The methods disagree on it if two put it in opposite orders, each by more than any stated margin, and it's otherwise too close to tell if one is within that margin. Signs are counted likewise. A percentage is null where the mean size is within the margin. Agreement between methods doesn't show that they're right.", "quantities": [{"quantity": "the free-energy barrier at 25 °C, in kJ/mol, as the largest rise from the separate reactants, their complex or an intermediate", "methods_and_checks": ["Each cluster is a free molecule, whose name gives the bond that breaks after a dash, or as atoms 1 and 2 of its SMILES, and one step's rate isn't a film's etch rate. The functionals' values are def2-TZVPD single points by PySCF 2.15.1, in SMD water unless another continuum is named, on B3LYP-D4's structures, which a learned potential proposed, and with B3LYP-D4's vibrations. Any CCSD(T) is Psi4 1.11's DLPNO, with MP2's correction to the basis limit and ωB97M-V's solvation. The separate reactants are the cluster alone, and the etchant with its waters, each at 1 mol/L but for water, which is pure. Every method's barrier is along the path whose top is the lowest found by ωB97M-V, though it may start from a minimum beside that path, and every method's highest free energy is on that same path, which needn't be the lowest by the other methods. These calculations missed their check against measurements. ωB97M-V's barriers are 13 kJ/mol (17%) off on average for molecules in water, and order 49 of 53 clearly different pairs rightly, but its differences are about as far off as the measured ones are large. Against films' etch rates it's 27 kJ/mol (30%) off for Si, Ge and their compounds, and 44 (54%) too low for metals' oxides. It orders only 24 of 35 clear pairs of films rightly, and wrongly makes nitride faster than silica in dilute HF, and Ge slower than Si in H₂O₂.", "H₃O⁺ has to stay beside the bond, and one of its own few waters attacks, so its barrier is probably higher than in a bath. ", "Water's own path also runs in such a bath, so a barrier above water's doesn't mean that this etchant slows the step."], "members": [{"member": "Si(OH)₃–OSiH₃", "note": "Associative.", "PBE0-D3(BJ)": 86.2, "r²SCAN-D4": 81.3, "LC-ωPBE-D3(BJ)": 86.9, "CCSD(T)": 91.8, "ωB97M-V in C-PCM": 84.5}, {"member": "Si(OH)₂F–OSiH₃", "note": "Associative.", "PBE0-D3(BJ)": 81.9, "r²SCAN-D4": 77.1, "LC-ωPBE-D3(BJ)": 84.4, "CCSD(T)": 95.5, "ωB97M-V in C-PCM": 99.5}, {"member": "Si(OH)F₂–OSiH₃", "note": "Associative.", "PBE0-D3(BJ)": 72.1, "r²SCAN-D4": 65.9, "LC-ωPBE-D3(BJ)": 73.9, "CCSD(T)": 82.8, "ωB97M-V in C-PCM": 83.0}, {"member": "SiF₃–OSiH₃", "note": "Associative.", "PBE0-D3(BJ)": 65.9, "r²SCAN-D4": 60.6, "LC-ωPBE-D3(BJ)": 69.6, "CCSD(T)": 80.5, "ωB97M-V in C-PCM": 93.6}]}, {"quantity": "the path's highest free energy above the separate reactants at 25 °C, in kJ/mol", "methods_and_checks": ["Each cluster is a free molecule, whose name gives the bond that breaks after a dash, or as atoms 1 and 2 of its SMILES, and one step's rate isn't a film's etch rate. The functionals' values are def2-TZVPD single points by PySCF 2.15.1, in SMD water unless another continuum is named, on B3LYP-D4's structures, which a learned potential proposed, and with B3LYP-D4's vibrations. Any CCSD(T) is Psi4 1.11's DLPNO, with MP2's correction to the basis limit and ωB97M-V's solvation. The separate reactants are the cluster alone, and the etchant with its waters, each at 1 mol/L but for water, which is pure. Every method's barrier is along the path whose top is the lowest found by ωB97M-V, though it may start from a minimum beside that path, and every method's highest free energy is on that same path, which needn't be the lowest by the other methods. These calculations missed their check against measurements. ωB97M-V's barriers are 13 kJ/mol (17%) off on average for molecules in water, and order 49 of 53 clearly different pairs rightly, but its differences are about as far off as the measured ones are large. Against films' etch rates it's 27 kJ/mol (30%) off for Si, Ge and their compounds, and 44 (54%) too low for metals' oxides. It orders only 24 of 35 clear pairs of films rightly, and wrongly makes nitride faster than silica in dilute HF, and Ge slower than Si in H₂O₂.", "H₃O⁺ has to stay beside the bond, and one of its own few waters attacks, so its barrier is probably higher than in a bath. ", "Water's own path also runs in such a bath, so a barrier above water's doesn't mean that this etchant slows the step."], "members": [{"member": "Si(OH)₃–OSiH₃", "PBE0-D3(BJ)": 86.2, "r²SCAN-D4": 81.3, "LC-ωPBE-D3(BJ)": 86.9, "CCSD(T)": 91.8, "ωB97M-V in C-PCM": 84.5}, {"member": "Si(OH)₂F–OSiH₃", "PBE0-D3(BJ)": 81.9, "r²SCAN-D4": 77.1, "LC-ωPBE-D3(BJ)": 84.4, "CCSD(T)": 95.5, "ωB97M-V in C-PCM": 99.5}, {"member": "Si(OH)F₂–OSiH₃", "PBE0-D3(BJ)": 72.1, "r²SCAN-D4": 65.9, "LC-ωPBE-D3(BJ)": 73.9, "CCSD(T)": 82.8, "ωB97M-V in C-PCM": 83.0}, {"member": "SiF₃–OSiH₃", "PBE0-D3(BJ)": 65.9, "r²SCAN-D4": 60.6, "LC-ωPBE-D3(BJ)": 69.6, "CCSD(T)": 80.5, "ωB97M-V in C-PCM": 93.6}]}]}